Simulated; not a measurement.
{"series": "Pairs of C on a site of N with a defect on a site of Al in wurtzite AlN, at the charge +1", "what_changes": "the partner", "about": "These values are gathered from the members' own records, and the series may have further members that aren't given here. A pair of members is compared in the methods that have both. The methods disagree on it if two put it in opposite orders, each by more than any stated margin, and it's otherwise too close to tell if one is within that margin. Signs are counted likewise. A percentage is null where the mean size is within the margin. Agreement between methods doesn't show that they're right.", "quantities": [{"quantity": "the relaxation volume with the Fermi level tied to the conduction band's edge, in Å³", "methods_and_checks": ["Plane-wave PAW DFT, from supercells' stresses, with each method on its own lattice. Against measurements, and as a share of their mean size, HSE06 missed the volumes of 12 dopants in Si, Ge, GaAs and diamond by 20% on average, the pressure shifts of 16 levels in Si, Ge, GaAs and InP by 19%, and the traceless dipoles of 6 defects in Si and diamond by 26%, with every clear sign right. Most of those levels' shifts are largely the band's own. No other host was checked, and so no oxide or nitride."], "members": [{"member": "Ga on a site of Al", "HSE06": 13.3, "DD-r²SCAN": 13.3, "r²SCAN": 12.9}, {"member": "Ge on a site of Al", "HSE06": 11.2, "DD-r²SCAN": 11.2, "r²SCAN": 11.1}, {"member": "Hf on a site of Al", "HSE06": 17.8, "DD-r²SCAN": 17.9, "r²SCAN": 17.6}, {"member": "Si on a site of Al", "HSE06": 7.5, "DD-r²SCAN": 7.5, "r²SCAN": 7.3}, {"member": "Ti on a site of Al", "HSE06": 12.7, "DD-r²SCAN": 12.9, "r²SCAN": 12.8}, {"member": "Zr on a site of Al", "HSE06": 18.2, "DD-r²SCAN": 18.4, "r²SCAN": 18.3}], "agreement": {"margin": 0.7, "all methods": {"on_each_member's_sign": {"agree": 6, "disagree": 0}, "on_each_pair's_order": {"agree": 13, "disagree": 0, "too_close_to_tell": 2}}, "DD-r²SCAN against HSE06": {"on_each_member's_sign": {"agree": 6, "disagree": 0}, "on_each_pair's_order": {"agree": 13, "disagree": 0, "too_close_to_tell": 2}, "mean_difference": 0.0833, "mean_absolute_difference_as_percent_of_the_mean_size": 0.6, "mean_absolute_difference_in_changes_between_members_as_percent_of_their_mean_size": 2.3}, "r²SCAN against HSE06": {"on_each_member's_sign": {"agree": 6, "disagree": 0}, "on_each_pair's_order": {"agree": 13, "disagree": 0, "too_close_to_tell": 2}, "mean_difference": -0.117, "mean_absolute_difference_as_percent_of_the_mean_size": 1.4, "mean_absolute_difference_in_changes_between_members_as_percent_of_their_mean_size": 4.7}}}]}